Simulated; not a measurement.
{"property": "how strain changes a point defect's energies", "host": "polar orthorhombic HfO2", "formula": "HfO2", "defect": "C on a site of O paired with an interstitial H", "symbol": "C_O–H_i", "method": "Plane-wave PAW DFT, in a supercell of 144 sites with one k-point away from Γ, Gaussian smearing of 0.01 eV and no symmetry, at 0 K and without vibrations, dispersion or spin–orbit coupling. Each charge starts from its own lowest site, structure and spin, which a search of many sites, rebonded shapes and random moves had found in r²SCAN and HSE06, without strain and with an older build. HSE06 relaxed the atoms to 0.005 eV/Å without strain, and to 0.01 at each strain of the series. DD-r²SCAN and r²SCAN each moved the atoms again, without strain. Each method has its own lattice and elastic constants, and its cutoff's middle is 510 eV in HSE06, 570 eV in DD-r²SCAN and 570 eV in r²SCAN. DD-r²SCAN is a dielectric-dependent global hybrid on r²SCAN, whose 21.2% of exact exchange is the inverse of r²SCAN's optical permittivity. Each relaxed cell was searched for lower electronic states. A strained one starts from the unstrained structure and magnetic order, so another form may come lower under strain. Dipoles come from the stress less the perfect supercell's, averaged over the defect's own symmetry. Charged formation energies have Kumagai and Oba's correction, with r²SCAN's static permittivity and its slope in the strain. Their dipoles take the band edge's own slope, in place of the program's estimated offset.", "known_error": "Against measurements, and as a share of their mean size, HSE06 missed the volumes of 12 dopants in Si, Ge, GaAs and diamond by 20% on average, the pressure shifts of 16 levels in Si, Ge, GaAs and InP by 19%, and the traceless dipoles of 6 defects in Si and diamond by 26%, with every clear sign right. Most of those levels' shifts are largely the band's own. No other host was checked, and so no oxide or nitride.", "definitions": "Strain and stress are positive in tension. The conventional cell's a lies along x and its b in the plane of x and y, and tensors are listed as xx, yy, zz, yz, xz and xy. The elastic dipole is minus the formation energy's slope in the strain, with the atoms' chemical potentials fixed. The relaxation volume is that energy's slope in the pressure, where 1 Å³ is 6.24 meV/GPa. It's the crystal's change of volume at a fixed number of sites. An atom's listed neighbours are only its nearest, and may leave out bonds that are over about a tenth longer. A charged defect's values depend on where its electrons go, and have the Fermi level tied to the valence band's top unless they name the conduction band. Where a strain splits either edge, dipoles and slopes take its mean, while the series takes the highest valence state and the lowest conduction one. Under biaxial strain the crystal is a film on the named plane with a free face, and under uniaxial stress a bar along the named direction with free sides, both by linear elasticity. The values hold only for the printed form and its copies under the host's symmetry. Any form on an unlike site or along an unlike bond wasn't strained, though it can lie close in energy and have slopes of the other sign.", "notes": ["By the search it can also take the charge +3, +5 and +7, at which it wasn't strained."], "host_crystal": {"space_group": "Pca2_1", "a_b_c_Å": {"HSE06": [5.245, 5.034, 5.061], "DD-r²SCAN": [5.226, 5.017, 5.043], "r²SCAN": [5.246, 5.03, 5.059]}, "volume_per_atom_Å3": {"HSE06": 11.14, "DD-r²SCAN": 11.02, "r²SCAN": 11.12}, "bulk_modulus_GPa": {"HSE06": 222, "DD-r²SCAN": 235, "r²SCAN": 223}, "elastic_constants_in_HSE06_GPa": {"C11": 384, "C12": 146, "C13": 108, "C22": 425, "C23": 134, "C33": 416, "C44": 100, "C55": 93, "C66": 137}, "band_gap_eV": {"HSE06": 6.09, "DD-r²SCAN": 6.9, "r²SCAN": 4.94}, "gap_under_pressure_meV_per_GPa": {"HSE06": 8.8, "DD-r²SCAN": 11.3, "r²SCAN": 11.1}, "dipole_to_add_per_unit_charge_for_the_conduction_band_in_HSE06_eV": [-0.1, 2.9, 3.4, 0.0, 0.0, 0.0]}, "states": [{"charge": 1, "net_spin_μB": 0, "structure_in_HSE06": {"point_group_within_0.1_Å": "1", "in_words": "One H lies between the sites, with 1 C at 1.09 Å. One C has 1 H at 1.09 Å, 1 O at 1.53 Å and 2 Hf at 2.11 to 2.21 Å, and lies 0.81 Å from a site of O, which in the perfect crystal has 3 neighbours at a mean 2.10 Å. The host's other largest moves are O by 0.40 Å and Hf by 0.31 Å.", "nearest_atoms_Å": ["H -0.02 -0.38 0.39", "C 0.02 0.38 -0.39", "O 1.49 0.82 -0.39", "Hf 0.03 2.30 0.46", "Hf -0.18 -0.70 -2.31"]}, "Bader_charges_and_volumes_in_HSE06": "H -0.11 e and 3.6 Å³; C -0.53 e and 10.6 Å³; the perfect host's Hf +2.78 e and 9.7 Å³; the perfect host's O -1.39 e and 11.9 Å³", "elastic_dipole_eV": {"HSE06": [4.3, 11.5, 11.4, 3.3, -2.7, -1.4], "DD-r²SCAN": [4.3, 11.8, 11.8, 3.5, -2.7, -1.6], "r²SCAN": [4.3, 11.6, 11.4, 3.1, -2.7, -1.5]}, "relaxation_volume_Å3": {"HSE06": 6.4, "DD-r²SCAN": 6.2, "r²SCAN": 6.4}, "relaxation_volume_with_the_Fermi_level_at_the_conduction_band_Å3": {"HSE06": 7.8, "DD-r²SCAN": 8.1, "r²SCAN": 8.2}, "slopes_of_the_formation_energy": {"meV_per_%_of_biaxial_strain": {"(0 0 1)": {"HSE06": -92, "DD-r²SCAN": -91, "r²SCAN": -91}}, "meV_per_%_of_strain_under_uniaxial_stress": {"[1 0 0]": {"HSE06": 9, "DD-r²SCAN": 14, "r²SCAN": 12}}}}, {"charge": -1, "net_spin_μB": 0, "structure_in_HSE06": {"point_group_within_0.1_Å": "1", "in_words": "One H lies between the sites, with 1 C at 1.10 Å. One C has 1 H at 1.10 Å, 4 Hf at 2.17 to 2.21 Å and 1 O at 2.60 Å, and lies on a site of O, which in the perfect crystal has 4 neighbours at a mean 2.18 Å.", "nearest_atoms_Å": ["H -0.29 0.36 0.30", "C 0.29 -0.36 -0.30", "Hf -1.12 0.51 -1.70", "Hf 1.45 -1.73 -1.54", "Hf -0.76 -1.83 0.95", "Hf 1.91 0.51 0.93", "O 0.49 -0.44 2.29"]}, "Bader_charges_and_volumes_in_HSE06": "H +0.03 e and 2.9 Å³; C -1.62 e and 12.3 Å³", "elastic_dipole_eV": {"HSE06": [7.5, 10.2, 12.3, -0.6, 2.5, 0.0], "DD-r²SCAN": [8.4, 11.0, 13.1, -0.6, 2.6, -0.1], "r²SCAN": [7.8, 10.3, 12.4, -0.5, 2.4, -0.1]}, "relaxation_volume_Å3": {"HSE06": 7.2, "DD-r²SCAN": 7.4, "r²SCAN": 7.3}, "relaxation_volume_with_the_Fermi_level_at_the_conduction_band_Å3": {"HSE06": 5.8, "DD-r²SCAN": 5.6, "r²SCAN": 5.5}, "slopes_of_the_formation_energy": {"meV_per_%_of_biaxial_strain": {"(0 0 1)": {"HSE06": -105, "DD-r²SCAN": -116, "r²SCAN": -107}}, "meV_per_%_of_strain_under_uniaxial_stress": {"[1 0 0]": {"HSE06": -25, "DD-r²SCAN": -28, "r²SCAN": -25}}}}, {"charge": -3, "net_spin_μB": 0, "structure_in_HSE06": {"point_group_within_0.1_Å": "1", "in_words": "One H lies between the sites, with 2 Hf at 1.99 to 2.04 Å, 5 O at 2.16 to 2.36 Å and 1 Hf at 2.34 Å. One C has 4 Hf at 2.09 to 2.13 Å, and lies on a site of O, which in the perfect crystal has 4 neighbours at a mean 2.18 Å. One O has 2 Hf at 2.04 to 2.14 Å, 1 H at 2.16 Å and 2 Hf at 2.32 to 2.33 Å, and lies 0.72 Å from a site of O, which in the perfect crystal has 3 neighbours at a mean 2.10 Å.", "nearest_atoms_Å": ["O -0.10 -1.28 -0.56", "H 0.56 -0.19 1.18", "C -0.46 1.47 -0.60", "Hf 0.69 0.16 3.13", "Hf 1.03 -2.43 0.70", "Hf -1.39 0.15 0.71", "Hf -1.87 2.44 -1.82", "Hf 0.63 0.22 -1.91", "Hf 1.01 2.42 0.61", "O -0.38 1.67 2.06", "O 1.58 -1.62 2.59", "O -1.10 -0.82 2.64", "O 2.33 1.18 1.93", "Hf -1.79 -2.39 -1.73"]}, "Bader_charges_and_volumes_in_HSE06": "H -0.56 e and 5.6 Å³; C -1.97 e and 14.1 Å³; O -1.39 e and 11.1 Å³", "elastic_dipole_eV": {"HSE06": [8.0, 20.4, 22.9, -3.8, -0.8, -1.7], "DD-r²SCAN": [8.8, 21.4, 24.3, -4.1, -1.1, -1.7], "r²SCAN": [8.3, 20.2, 23.3, -3.9, -0.9, -1.5]}, "relaxation_volume_Å3": {"HSE06": 12.1, "DD-r²SCAN": 12.3, "r²SCAN": 12.2}, "relaxation_volume_with_the_Fermi_level_at_the_conduction_band_Å3": {"HSE06": 7.9, "DD-r²SCAN": 6.8, "r²SCAN": 6.9}, "slopes_of_the_formation_energy": {"meV_per_%_of_biaxial_strain": {"(0 0 1)": {"HSE06": -151, "DD-r²SCAN": -157, "r²SCAN": -145}}, "meV_per_%_of_strain_under_uniaxial_stress": {"[1 0 0]": {"HSE06": 17, "DD-r²SCAN": 20, "r²SCAN": 19}}}}], "levels": [{"transition": "(+1/-1)", "notes": ["These charges' lowest forms are different centres, on unlike sites. So this level and its shifts hold only if the defect can move from one to the other."], "above_the_valence_band_eV": {"HSE06": 2.94, "DD-r²SCAN": 3.33, "r²SCAN": 2.11}, "growth_of_its_distance_from_the_valence_band_meV_per_GPa": {"HSE06": 3, "DD-r²SCAN": 4, "r²SCAN": 3}, "growth_of_its_distance_from_the_conduction_band_meV_per_GPa": {"HSE06": 6, "DD-r²SCAN": 8, "r²SCAN": 8}}, {"transition": "(-1/-3)", "above_the_valence_band_eV": {"HSE06": 4.95, "DD-r²SCAN": 5.4, "r²SCAN": 4.12}, "growth_of_its_distance_from_the_valence_band_meV_per_GPa": {"HSE06": 15, "DD-r²SCAN": 15, "r²SCAN": 15}, "growth_of_its_distance_from_the_conduction_band_meV_per_GPa": {"HSE06": -7, "DD-r²SCAN": -4, "r²SCAN": -4}}], "agreement_of_the_methods": "Each of the defect's volumes and slopes has 3 methods. Of the 15 that aren't close to zero, they agree on every sign, and their range is a median 8% of the largest size. They agree on the order of the charges' volumes.", "series_in_HSE06": {"hydrostatic_pressure": {"volume_change_%": [-1.5, 0.0, 1.5], "pressure_GPa": [3.48, 0.0, -3.15], "band_gap_eV": [6.121, 6.085, 6.062], "charge_+1": {"change_in_formation_energy_meV": [129, 0, -134], "the_same_at_the_conduction_band_meV": [165, 0, -157], "mean_distance_from_H_to_its_1_nearest_C_Å": [1.088, 1.089, 1.09], "mean_distance_from_C_to_its_1_nearest_H_Å": [1.088, 1.089, 1.09]}, "charge_-1": {"change_in_formation_energy_meV": [155, 0, -144], "mean_distance_from_H_to_its_1_nearest_C_Å": [1.095, 1.096, 1.097], "mean_distance_from_C_to_its_1_nearest_H_Å": [1.095, 1.096, 1.097]}, "charge_-3": {"change_in_formation_energy_meV": [252, 0, -243], "mean_distance_from_H_to_its_2_nearest_Hf_Å": [2.016, 2.012, 2.011], "mean_distance_from_C_to_its_4_nearest_Hf_Å": [2.096, 2.106, 2.116]}, "(+1/-1)_between_different_centres_above_the_valence_band_eV": [2.95, 2.937, 2.931], "(-1/-3)_above_the_valence_band_eV": [5.002, 4.954, 4.904]}, "biaxial_strain_on_(0 0 1)": {"strain_%": [-2.0, -1.0, 0.0, 1.0, 2.0], "stress_GPa": [-10.51, -5.04, 0.0, 4.52, 8.34], "volume_change_per_unit_strain": 1.42, "band_gap_eV": [6.093, 6.098, 6.085, 6.081, 6.102], "rise_of_the_valence_top_beyond_its_mean_slope_meV": [17, -2, 0, -3, -18], "charge_+1": {"change_in_formation_energy_meV": [192, 88, 0, -92, -186], "the_same_at_the_conduction_band_meV": [199, 100, 0, -97, -170], "mean_distance_from_H_to_its_1_nearest_C_Å": [1.088, 1.089, 1.089, 1.089, 1.09], "mean_distance_from_C_to_its_1_nearest_H_Å": [1.088, 1.089, 1.089, 1.089, 1.09]}, "charge_-1": {"change_in_formation_energy_meV": [199, 109, 0, -102, -191], "mean_distance_from_H_to_its_1_nearest_C_Å": [1.094, 1.095, 1.096, 1.097, 1.097], "mean_distance_from_C_to_its_1_nearest_H_Å": [1.094, 1.095, 1.096, 1.097, 1.097]}, "charge_-3": {"change_in_formation_energy_meV": [179, 134, 0, -150, -317], "mean_distance_from_H_to_its_2_nearest_Hf_Å": [2.043, 2.033, 2.012, 1.989, 1.982], "mean_distance_from_C_to_its_4_nearest_Hf_Å": [2.091, 2.098, 2.106, 2.114, 2.123]}, "(+1/-1)_between_different_centres_above_the_valence_band_eV": [2.94, 2.947, 2.937, 2.932, 2.934], "(-1/-3)_above_the_valence_band_eV": [4.943, 4.966, 4.954, 4.929, 4.891]}, "uniaxial_stress_along_[1 0 0]": {"strain_%": [-1.0, 0.0, 1.0], "stress_GPa": [-3.36, 0.0, 3.11], "volume_change_per_unit_strain": 0.54, "band_gap_eV": [6.071, 6.085, 6.102], "charge_+1": {"change_in_formation_energy_meV": [-11, 0, 9], "the_same_at_the_conduction_band_meV": [-26, 0, 25], "mean_distance_from_H_to_its_1_nearest_C_Å": [1.089, 1.089, 1.088], "mean_distance_from_C_to_its_1_nearest_H_Å": [1.089, 1.089, 1.088]}, "charge_-1": {"change_in_formation_energy_meV": [26, 0, -24], "mean_distance_from_H_to_its_1_nearest_C_Å": [1.096, 1.096, 1.096], "mean_distance_from_C_to_its_1_nearest_H_Å": [1.096, 1.096, 1.096]}, "charge_-3": {"change_in_formation_energy_meV": [-22, 0, 13], "mean_distance_from_H_to_its_2_nearest_Hf_Å": [2.006, 2.012, 2.023], "mean_distance_from_C_to_its_4_nearest_Hf_Å": [2.102, 2.106, 2.11]}, "(+1/-1)_between_different_centres_above_the_valence_band_eV": [2.956, 2.937, 2.921], "(-1/-3)_above_the_valence_band_eV": [4.929, 4.954, 4.972]}}, "run_times": ["HSE06 relaxation and search for lower states of the perfect supercell, in the DFT code (144 atoms): 43 s on one H200.", "HSE06 relaxation and search for lower states, in the DFT code, 3 runs (145 atoms): 39 to 48 s each on one H200.", "HSE06 relaxations and searches for lower states under strain of the perfect supercell, in the DFT code, 3 runs (144 atoms): 71 to 142 s each on one H200.", "HSE06 relaxations and searches for lower states under strain, in the DFT code, 3 runs (145 atoms): 293 to 333 s each on one H200.", "DD-r²SCAN relaxation and search for lower states of the perfect supercell, in the DFT code (144 atoms): 57 s on one H100.", "DD-r²SCAN relaxation and search for lower states, in the DFT code, 3 runs (145 atoms): 55 to 65 s each on one H200.", "r²SCAN relaxation and search for lower states of the perfect supercell, in the DFT code (144 atoms): 171 s on 16 vCPUs (AMD EPYC).", "r²SCAN relaxation and search for lower states, in the DFT code, 3 runs (145 atoms): 217 to 278 s each on 16 vCPUs (AMD EPYC)."]}